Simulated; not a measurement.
{"formula": "CmAsO4", "space_group": "I4_1/a", "property": "magnetic ground state among collinear orders", "method": {"name": "r²SCAN", "program": "dft", "known_error": "On compounds of Ce, Yb and the actinides in our tests, it told rightly whether a magnet has a net moment or is an antiferromagnet in 29 of 41, and gave moments to 30 of 43 that have no magnetic order."}, "notes": ["The moments are spins alone, and a site's is that within a sphere whose radius is about 0.4 of its atom's shortest bond.", "The values with spin–orbit coupling rest on a further run, with no atom moved and the spins started along c. All the others leave it out.", "Nearly all the compounds of Cm from which the hull is built are copies of like elements' compounds, so a missing competing phase is likelier than usual.", "The gap in r²SCAN is typically 20 to 30% too narrow, by our tests.", "With spin–orbit coupling a gap in r²SCAN is usually too narrow, so it needn't be nearer the real one than the gap without."], "caution": "Some of these results are doubtful; see the notes after them.", "structure": {"origin_choice": 2, "cell": {"a": 5.104, "c": 11.563}, "sites": [["Cm", "4a", 0, 0.25, 0.125], ["As", "4b", 0, 0.25, 0.625], ["O", "16f", 0.1377, 0.0036, 0.7026]], "relaxed_in": "r²SCAN", "starting_structure": "a guess, made by putting other elements into another crystal's structure, with its cell estimated from like compounds, by learned potentials and a fit to DFT's volumes"}, "values": {"magnetic_order": "antiferromagnetic", "kind_of_order_is_decided_in_this_method": true, "net_moment_μB_per_formula_unit": 0.0, "site_moments_μB": {"Cm": [6.51, -6.51]}, "with_spin_orbit": {"sizes_of_spin_moments_μB": {"Cm": 6.33}}, "without_it_on_the_same_k_points": {"sizes_of_spin_moments_μB": {"Cm": 6.51}}, "list_of_orders": [{"order": "the ground state's order (spins opposed in all of the Cm–Cm pairs at 3.86 Å and none at 5.10 Å)", "energy_meV_per_magnetic_atom": -8.9}, {"order": "spins opposed in 3/4 of the Cm–Cm pairs at 3.86 Å and half at 5.10 Å", "energy_meV_per_magnetic_atom": -6.8}, {"order": "spins opposed in half of the Cm–Cm pairs at 3.86 Å and all at 5.10 Å", "energy_meV_per_magnetic_atom": -4.7}, {"order": "spins opposed in half of the Cm–Cm pairs at 3.86 Å and none at 5.10 Å", "energy_meV_per_magnetic_atom": -4.5}, {"order": "parallel spins", "energy_meV_per_magnetic_atom": 0}]}, "ground_state": {"method": "r²SCAN", "program": "dft", "energy_above_hull_meV_per_atom": 0}, "notes_on_the_results": {"notes": ["By their coarse meshes of k-points, the list's energies can be several meV off.", "Spins are opposed in all of the Cm–Cm pairs at 3.86 Å and in none at 5.10 Å. The spins form alternating (001) layers, 2.9 Å apart.", "This is the lowest state found from six collinear starts. The list's distances and energies, per Cm, are from rougher runs with fewer k-points, on the structure relaxed from parallel spins. With the full k-points, and relaxed only where that promised a gain, this state lies 8.9 meV per Cm below parallel spins. Relaxing this order promised next to no gain, so its structure is the one to which the parallel start relaxed. The list leaves out further states, from −2.4 up."]}}